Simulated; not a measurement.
{"subject": "Segregation of Zr to the Σ5 (310)[001] symmetric tilt boundary of Cu (fcc)", "series": ["Guests at the Σ5 (310)[001] symmetric tilt boundary of Cu (fcc), in which the guest changes", "Zr at the grain boundaries of Cu (fcc), in which the boundary changes", "Zr at the Σ5 (310)[001] symmetric tilt boundary of fcc metals, in which the host changes"], "method": "Plane-wave PAW r²SCAN, at a cutoff of 450 eV, with no spin–orbit coupling, zero-point energy or entropy. The periodic cell has 160 sites and one guest for every 0.81 nm² of the boundary, 9.1 Å from its images. Its size is fixed, and its second boundary, whose atoms are held, is 11.6 Å away. The learned potential PET-MAD proposed forms at the boundary from 22 starts. r²SCAN relaxed 7 of those forms, mostly the likeliest to be lowest. The perfect crystal, in a cell of 108 sites, was searched likewise. The starts had the guest both on sites and in holes, and an atom that it replaces goes to the perfect crystal. A guest beside a vacancy wasn't tried, and a large one may lie lower there. Relaxations ran to 0.015 eV/Å, looser than the program's default, on 4 k-points with a Gaussian smearing of 0.25 eV. Each energy is a single point on 32 k-points, at a smearing of 0.15 eV, with a search for lower electronic states, extrapolated to no smearing. In those the program solves a few k-points and interpolates to the rest, which isn't its default, and the search's trials take a coarser mesh. The other cells' meshes are about as dense. The other methods are such single points on r²SCAN's lowest structures, scaled to their own volume of Cu: PBEsol (360 eV, lengths × 0.9964) and RPBE (360 eV, lengths × 1.0269). Neighbours are an element's atoms up to 1.25 times as far as its nearest. A segregation energy is a form's energy less that of the guest's lowest form in the perfect crystal, so a negative one means that the boundary binds it. Whether the guest would dissolve or precipitate isn't tested.", "known_errors": "In our tests on 14 cases in metals, twice the area moved the lowest segregation energy by 0.04 eV on average (6% of the mean size, and at most 0.20 eV), and the change in the work of separation by 0.05 eV on average (5% of the mean size, and at most 0.39 eV). Harder searches on other potentials found a form over 0.05 eV lower, in the bulk or at the boundary, in none of 40 random cases, and on the faces in 1 of 40.", "lab_check": "This sort missed its lab check, of segregation energies in metals. Differences between guests' enthalpies in one metal were off by 0.43 eV, or 139% of their measured size. The median of three of our higher-energy boundaries stood for a polycrystal. Ours is the lowest site's energy at 0 K, while a measurement is made hot, and averages over many sites.", "clean_boundary": {"method": "r²SCAN", "crystal": "fcc", "sigma": 5, "disorientation_deg": 36.87, "energy_J_m2": 0.972, "excess_volume_A": 0.33, "work_of_separation_J_m2": 2.82, "roomiest_hole_radius_A": 2.03, "roomiest_hole_radius_in_the_bulk_A": 1.79, "repeat_in_coincidence_cells": 1, "found_by": "A search of 1,189 trials on interatomic potentials, ranked by the learned PET-MAD, varied the grains' slide, the boundary's number of atoms and its repeat, at the crystal's composition. r²SCAN relaxed the lowest candidates, and this is the lowest of those that ended soundly, or the simplest that ties with it."}, "in_the_perfect_crystal": [{"form": "in place of Cu", "r²SCAN": {"site_without_the_guest": {"neighbours": "12 Cu at a mean 2.53 Å", "Voronoi_volume_A3": 11.4}, "guest_to_neighbours_A": {"Cu": [2.63, 2.63, 2.63, 2.63, 2.63, 2.63, 2.63, 2.63, 2.63, 2.63, 2.63, 2.63]}, "guest_Voronoi_volume_A3": 12.9, "largest_move_of_the_host_A": 0.11, "guest_Bader_charge_e": 1.51}}], "at_the_boundary": [{"form": "in place of Cu, on the plane (the roomiest site)", "such_places_per_nm2": 4.95, "r²SCAN": {"site_without_the_guest": {"neighbours": "14 Cu at a mean 2.75 Å", "Voronoi_volume_A3": 14.1}, "guest_to_neighbours_A": {"Cu": [2.72, 2.73, 2.73, 2.73, 2.73, 2.73, 2.86, 2.86, 2.86, 2.87, 2.89, 2.89, 2.9, 2.91]}, "guest_Voronoi_volume_A3": 15.3, "largest_move_of_the_host_A": 0.13, "guest_Bader_charge_e": 1.67, "segregation_energy_eV": -1.71}}, {"form": "in place of Cu, 1.6 Å from the plane", "such_places_per_nm2": 9.89, "r²SCAN": {"site_without_the_guest": {"neighbours": "11 Cu at a mean 2.54 Å", "Voronoi_volume_A3": 12.2}, "guest_off_that_site_A": 0.51, "guest_to_neighbours_A": {"Cu": [2.66, 2.67, 2.71, 2.71, 2.78, 2.79, 2.79, 2.82, 2.83, 2.83, 2.92, 2.92, 2.96, 3.05, 3.31]}, "guest_Voronoi_volume_A3": 15.2, "largest_move_of_the_host_A": 0.6, "guest_Bader_charge_e": 1.66, "segregation_energy_eV": -0.85}}, {"form": "on a site of Cu, whose atom it has pushed into a hole, 1.6 Å from the plane", "such_places_per_nm2": 9.89, "r²SCAN": {"site_without_the_guest": {"neighbours": "11 Cu at a mean 2.54 Å", "Voronoi_volume_A3": 12.2}, "guest_off_that_site_A": 0.52, "guest_to_neighbours_A": {"Cu": [2.65, 2.68, 2.7, 2.72, 2.76, 2.78, 2.79, 2.83, 2.85, 2.86, 2.93, 2.96, 2.99, 3.19, 3.22]}, "guest_Voronoi_volume_A3": 15.3, "largest_move_of_the_host_but_for_the_pushed_atom_A": 1.41, "guest_Bader_charge_e": 1.65, "segregation_energy_eV": -0.74}}, {"form": "in place of Cu, 2.1 Å from the plane", "such_places_per_nm2": 9.89, "r²SCAN": {"site_without_the_guest": {"neighbours": "12 Cu at a mean 2.56 Å", "Voronoi_volume_A3": 11.8}, "guest_to_neighbours_A": {"Cu": [2.54, 2.59, 2.65, 2.65, 2.68, 2.69, 2.69, 2.69, 2.73, 2.76, 2.87, 2.87]}, "guest_Voronoi_volume_A3": 13.9, "largest_move_of_the_host_A": 0.27, "guest_Bader_charge_e": 1.54, "segregation_energy_eV": -0.48}}, {"form": "in place of Cu, 2.7 Å from the plane", "such_places_per_nm2": 9.89, "r²SCAN": {"site_without_the_guest": {"neighbours": "12 Cu at a mean 2.55 Å", "Voronoi_volume_A3": 11.6}, "guest_to_neighbours_A": {"Cu": [2.57, 2.57, 2.6, 2.6, 2.64, 2.65, 2.68, 2.69, 2.7, 2.7, 2.75, 2.89]}, "guest_Voronoi_volume_A3": 13.5, "largest_move_of_the_host_A": 0.26, "guest_Bader_charge_e": 1.51, "segregation_energy_eV": -0.31}}, {"form": "in place of Cu, 1.1 Å from the plane", "such_places_per_nm2": 9.89, "r²SCAN": {"site_without_the_guest": {"neighbours": "10 Cu at a mean 2.49 Å", "Voronoi_volume_A3": 11.9}, "guest_off_that_site_A": 0.37, "guest_to_neighbours_A": {"Cu": [2.4, 2.64, 2.64, 2.68, 2.69, 2.71, 2.72, 2.75, 2.86, 2.87]}, "guest_Voronoi_volume_A3": 14.9, "largest_move_of_the_host_A": 0.59, "guest_Bader_charge_e": 1.54, "segregation_energy_eV": -0.26}}, {"form": "off its site, on the plane, with one Cu site (the tightest) left empty 2.1 Å away", "such_places_per_nm2": 4.95, "r²SCAN": {"site_without_the_guest": {"neighbours": "10 Cu at a mean 2.47 Å", "Voronoi_volume_A3": 11.4}, "guest_off_that_site_A": 2.11, "guest_to_neighbours_A": {"Cu": [2.51, 2.66, 2.68, 2.68, 2.69, 2.7, 2.85, 2.85, 2.94, 2.94, 3.0, 3.01]}, "guest_Voronoi_volume_A3": 15.6, "largest_move_of_the_host_A": 2.13, "guest_Bader_charge_e": 1.63, "segregation_energy_eV": -0.22}}], "lowest_form": {"segregation_energy_eV": {"r²SCAN": -1.71, "PBEsol": -1.69, "RPBE": -1.4}, "agreement": "The methods agree on the sign. In r²SCAN, PBEsol and RPBE the boundary binds the guest. They span 0.31 eV, or 18% of the largest."}, "cohesion": {"method": "The cell is parted at the weakest cut that was found for the clean boundary (others may be as weak) by 13 Å of vacuum, with a dipole correction, and relaxed. The change in the work of separation is the guest's energy on the faces less that in its lowest form at the boundary (Rice and Wang's measure), so a positive one strengthens it and a negative one embrittles it. This is ideal brittle parting, with no plasticity, and it matters only as far as the guest gathers there. r²SCAN relaxed 3 of the potential's forms on the faces.", "lab_check": "This sort passed its lab check, of the sign of a guest's effect on cohesion in metals. Most of those measurements are loose, and the size of the change is unchecked.", "with_the_guest_in_its_lowest_form_on_or_just_under_either_face": {"form": "in place of Cu, 0.6 Å beneath the outermost plane of a face, though open to the vacuum", "r²SCAN": {"site_without_the_guest": {"neighbours": "9 Cu at a mean 2.52 Å"}, "guest_off_that_site_A": 0.42, "guest_to_neighbours_A": {"Cu": [2.65, 2.65, 2.68, 2.68, 2.73, 2.76, 2.78, 2.78, 2.91, 3.31]}, "largest_move_of_the_host_A": 0.36, "guest_Bader_charge_e": 1.53, "change_in_work_function_eV": -0.08, "segregation_energy_eV": -0.59}, "change_in_work_of_separation_eV_per_guest": {"r²SCAN": 1.12, "PBEsol": 1.16, "RPBE": 1.19}, "at_this_coverage": {"r²SCAN": {"J_m2": 0.22, "percent_of_the_clean_work": 7.9}}, "agreement": "The methods agree on the sign. In r²SCAN, PBEsol and RPBE it raises the work of separation of the boundary. They span 0.07 eV, or 6% of the largest."}, "with_the_guest_left_where_that_cut_finds_it": {"form": "in place of Cu, in the outermost plane of a face", "r²SCAN": {"site_without_the_guest": {"neighbours": "8 Cu at a mean 2.49 Å"}, "guest_off_that_site_A": 0.45, "guest_to_neighbours_A": {"Cu": [2.63, 2.63, 2.7, 2.7, 2.74, 2.75, 2.75, 2.82]}, "largest_move_of_the_host_A": 0.16, "guest_Bader_charge_e": 1.46, "change_in_work_function_eV": -0.3, "segregation_energy_eV": -0.34}, "change_in_work_of_separation_eV_per_guest": {"r²SCAN": 1.37, "PBEsol": 1.4, "RPBE": 1.47}, "at_this_coverage": {"r²SCAN": {"J_m2": 0.27, "percent_of_the_clean_work": 9.6}}, "agreement": "The methods agree on the sign. In r²SCAN, PBEsol and RPBE it raises the work of this parting, which isn't the easiest. They span 0.10 eV, or 7% of the largest."}}, "structure": {"about": "The lowest form at the boundary, relaxed in r²SCAN, in Å, from the guest outwards. The boundary is normal to z.", "cell": [[7.151, 5.654, 0.0], [-7.151, 5.654, 0.0], [0.0, 0.0, 23.268]], "atoms": "Zr 0.00 0.00 0.00; Cu -1.85 -2.00 0.00; Cu 1.85 -2.01 0.00; Cu 1.89 1.58 -1.17; Cu 1.89 1.58 1.17; Cu -1.90 1.58 -1.17; Cu -1.89 1.58 1.17; Cu 1.79 -0.70 2.11; Cu 1.80 -0.70 -2.12; Cu -1.80 -0.70 2.12; Cu -1.80 -0.70 -2.12; Cu 0.00 0.99 -2.72; Cu 0.00 0.99 2.72; Cu 0.00 -2.45 1.55; Cu 0.00 -2.45 -1.56; Cu 3.50 -0.07 0.00; Cu -3.51 -0.07 0.00; Cu 0.00 3.22 -1.52; Cu 0.00 3.22 1.51; Cu 0.00 -1.28 3.82; Cu 0.00 -1.28 -3.82; Cu 1.85 3.78 0.00; Cu -1.85 3.78 0.00; Cu 3.55 -2.38 1.64; Cu -3.55 -2.38 1.63; Cu 3.55 -2.38 -1.64; Cu -3.55 -2.38 -1.64; Cu 3.59 0.94 2.76; Cu 3.59 0.94 -2.76; Cu -3.60 0.94 2.76; Cu -3.60 0.94 -2.76; Cu 1.79 2.69 -3.33; Cu 1.79 2.69 3.33; Cu -1.79 2.69 -3.33; Cu -1.79 2.69 3.33; Cu -1.81 -4.18 -1.16; Cu 1.81 -4.19 -1.16; Cu -1.81 -4.19 1.16; Cu 1.81 -4.19 1.15; Cu 1.78 0.40 4.41; Cu 1.78 0.40 -4.41; Cu -1.79 0.40 4.41; Cu -1.79 0.40 -4.41; Cu 1.77 -2.97 3.30; Cu 1.77 -2.97 -3.30; Cu -1.78 -2.98 3.30; Cu -1.78 -2.97 -3.30; Cu 3.58 -1.29 3.87; Cu 0.00 2.10 5.00; Cu -0.01 2.10 -5.01; Cu 3.58 -1.29 -3.88; Cu -3.58 -1.29 3.87; Cu -3.58 -1.29 -3.87; Cu 0.00 -4.73 2.72; Cu 0.00 -4.73 -2.72; Cu -0.01 5.57 -0.01; Cu 0.00 4.35 3.84; Cu 0.00 4.34 -3.85; Cu 5.37 -0.73 -2.13; Cu 5.37 -0.74 2.13; Cu -5.37 -0.74 2.13; Cu -5.38 -0.74 -2.13; Cu 0.00 -0.17 6.10; Cu 0.00 -0.17 -6.10; Cu 1.77 -1.85 5.55; Cu 1.78 -1.85 -5.55; Cu -1.78 -1.85 5.55; Cu -1.78 -1.85 -5.55; Cu 0.00 -3.55 4.98; Cu -0.01 -3.55 -4.98; Cu 3.58 2.10 4.99; Cu 3.58 2.10 -5.00; Cu -3.59 2.10 5.00; Cu -3.59 2.10 -5.00; Cu 5.37 0.39 4.42; Cu 5.37 0.39 -4.42; Cu 1.78 3.80 5.57; Cu 1.78 3.80 -5.57; Cu -5.38 0.40 4.42; Cu -1.78 3.80 -5.57; Cu -1.78 3.80 5.57; Cu -5.38 0.39 -4.42; Cu 1.78 1.53 6.67; Cu 3.57 -0.17 6.11; Cu -1.79 1.53 6.67; Cu 1.78 1.54 -6.68; Cu -1.80 1.53 -6.67; Cu 3.57 -0.17 -6.11; Cu -3.58 -0.17 6.11; Cu -3.58 -0.17 -6.11; Cu -0.01 -2.42 7.25; Cu -0.01 -2.42 -7.25; Cu -0.01 3.23 7.27; Cu -0.01 3.23 -7.27; Cu 1.78 -4.12 6.67; Cu 1.78 -4.12 -6.67; Cu -1.79 -4.12 6.67; Cu -1.79 -4.12 -6.68; Cu 1.78 -0.73 7.81; Cu 1.78 -0.73 -7.81; Cu -1.79 -0.73 7.81; Cu -1.79 -0.73 -7.81; Cu 0.00 5.49 6.11; Cu -0.01 5.49 -6.11; Cu -0.01 0.95 8.35; Cu -0.01 0.95 -8.35; Cu 3.56 -2.42 -7.25; Cu 3.57 -2.42 7.25; Cu -3.58 -2.42 7.25; Cu -3.58 -2.42 -7.25; Cu 3.57 0.95 8.35; Cu 3.57 0.95 -8.35; Cu -3.58 0.95 8.35; Cu -3.58 0.95 -8.35; Cu 1.78 2.69 8.93; Cu 1.78 2.69 -8.94; Cu -1.80 2.69 8.93; Cu 5.36 -0.73 7.82; Cu 5.36 -0.73 -7.82; Cu -1.80 2.69 -8.94; Cu -5.37 -0.73 7.82; Cu -5.37 -0.73 -7.82; Cu 1.78 -2.96 -8.94; Cu 1.78 -2.96 8.94; Cu -1.79 -2.96 -8.94; Cu -1.79 -2.96 8.94; Cu -0.01 -4.70 8.35; Cu -0.01 -4.71 -8.35; Cu -0.01 -1.30 9.54; Cu -0.01 -1.30 -9.54; Cu 1.78 0.40 10.07; Cu 1.78 0.40 -10.07; Cu -1.79 0.40 10.07; Cu -1.79 0.40 -10.07; Cu 3.57 -1.30 9.54; Cu 3.57 -1.30 -9.54; Cu -3.58 -1.30 9.54; Cu -3.58 -1.30 -9.54; Cu -0.01 4.35 9.54; Cu -0.01 4.35 -9.54; Cu -0.01 2.12 10.49; Cu -0.01 2.12 -10.49; Cu -0.01 -3.53 10.49; Cu -0.01 -3.53 -10.49; Cu 3.57 2.12 10.49; Cu 3.57 2.12 -10.49; Cu -3.58 2.13 10.49; Cu -3.58 2.13 -10.49; Cu 5.36 0.40 10.07; Cu 5.36 0.40 -10.07; Cu -5.37 0.40 10.07; Cu -5.37 0.40 -10.07; Cu -0.01 -0.11 11.63; Cu 1.78 -1.95 11.63; Cu -1.79 -1.95 11.63; Cu 3.57 -0.11 11.63; Cu -3.58 -0.11 11.63; Cu 1.78 3.71 11.63; Cu -1.79 3.71 11.63; Cu -0.01 5.54 11.63"}, "run_times": ["relaxations with the learned potential PET-MAD, which propose the guest's sites, 3 runs (108 to 160 atoms): 88 to 292 s each on 16 vCPUs (AMD EPYC).", "r²SCAN relaxation, 17 runs (108 to 161 atoms): 95 to 2,504 s each on 8 vCPUs (AMD EPYC, Intel Xeon).", "r²SCAN single point, with a search for lower electronic states, in the DFT code, 11 runs (108 to 161 atoms): 354 to 2,843 s each on 16 vCPUs (AMD EPYC, Intel Xeon).", "PBEsol stresses of the perfect crystal, for its lattice, in the DFT code (1 atoms): 4 s on 16 vCPUs (AMD EPYC).", "PBEsol single point, with a search for lower electronic states, in the DFT code, 2 runs (108 atoms): 319 to 585 s each on 8 vCPUs (AMD EPYC).", "RPBE stresses of the perfect crystal, for its lattice, in the DFT code (1 atoms): 5 s on 16 vCPUs (AMD EPYC).", "RPBE single point, with a search for lower electronic states, in the DFT code, 2 runs (108 atoms): 466 to 680 s each on 8 vCPUs (AMD EPYC, Intel Xeon).", "r²SCAN single point, with a search for lower electronic states, in the DFT code, 2 runs (160 atoms): 67 to 87 s each on one H200.", "PBEsol single point, with a search for lower electronic states, in the DFT code, 4 runs (160 atoms): 578 to 2,243 s each on 16 vCPUs (AMD EPYC, Intel Xeon).", "PBEsol single point, with a search for lower electronic states, in the DFT code (160 atoms): 26 s on one H100.", "RPBE single point, with a search for lower electronic states, in the DFT code, 4 runs (160 atoms): 645 to 2,568 s each on 16 vCPUs (AMD EPYC, Intel Xeon).", "RPBE single point, with a search for lower electronic states, in the DFT code (160 atoms): 26 s on one H200.", "r²SCAN relaxation, 5 runs (160 atoms): 147 to 659 s each on 16 vCPUs (AMD EPYC, Intel Xeon)."]}